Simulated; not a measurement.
{"subject": "Diffusion of F along the Σ5 (310)[001] symmetric tilt boundary of Rh (fcc)", "series": ["Solutes and the host's own atoms diffusing along the Σ5 (310)[001] symmetric tilt boundary of Rh (fcc), in which the moving element changes", "Diffusion of F along grain boundaries of Rh (fcc), in which the boundary changes", "Diffusion of F along the Σ5 (310)[001] symmetric tilt boundary of metals, in which the host changes"], "method": "Plane-wave PAW r²SCAN, at a cutoff of 570 eV, with no spin–orbit coupling, zero-point energy, tunnelling or entropy. The periodic cell has 152 sites and one defect, 9.7 Å from its images. Its size is fixed, as are the atoms at its second boundary, 11.8 Å away. The perfect crystal's cell has 108 sites, and meshes that are about as dense. A learned potential proposed the defect's forms and the hops between them, some of several atoms at once, within about 4.5 Å of the boundary. An optimiser of ours then relaxed on r²SCAN's forces the forms that might be lowest, and the forms and saddles of the lowest routes, aiming at 0.03 eV/Å, on 4 k-points and with a Gaussian smearing of 0.25 eV. Those runs had no spin. Hops in which atoms pass from site to site in a ring round the cell were left out. Each relaxed hop was traced from end to end, in steps that move no atom by more than about 1 Å, so a short one may have no points but its ends and its top. No frequencies were calculated. Each energy is a single point on 28 k-points, with a search for lower electronic states, extrapolated from a smearing of 0.15 eV. There the program solves a few k-points and interpolates to the rest, and the search's trials take a coarser mesh. The other methods are such single points on r²SCAN's deciding structures, on 28 k-points, scaled to their own volume of Rh: PBEsol (510 eV, lengths × 0.9943) and RPBE (510 eV, lengths × 1.0142). Lengths, charges and moments are r²SCAN's. A route is a chain of hops that carries F on without end, at least partly along the named direction, and its migration barrier is its highest point over that defect's lowest form. A guest and its vacancy or extra atom travel together, within about half the cell's width, so routes on which they part are left out. Each activation energy counts from the lowest state in its own cell, so where the boundary binds the mover it can have a higher one than the crystal and still carry more. An activation energy adds the cost of forming that defect from the lowest state of F in the same cell, with the host's atoms taken from or given to the perfect crystal.", "known_errors": "In random cases without a gap, a second search, twice as hard and on another potential, changed the easiest direction's value by 0.03 eV on average (2% of the mean value), and by over 0.1 eV in 4 of 32, and the other direction's by 0.02 eV on average (1% of the mean value), and by over 0.1 eV in 3 of 32. In tests, mostly of metals' grain boundaries, a new search in a cell of about twice the area changed the easiest direction's value by 0.15 eV on average (8% of the mean value), and by over 0.1 eV in 7 of 12, and the other direction's by 0.13 eV on average (6% of the mean value), and by over 0.1 eV in 3 of 11. One ordered boundary or interface at 0 K isn't a real one, which is more disordered and has many routes.", "lab_check": "This sort missed its lab check, of activation energies in metals. Differences between guests in one metal were off by 0.41 eV, or 148% of their measured size. Differences between metals' self-diffusion were off by 0.50 eV, or 54% of their measured size. Most guests' measurements are of the triple product, which includes segregation, and were compared with the route's top over the guest in the perfect crystal. The median of three of our higher-energy boundaries stood for a polycrystal. Each was taken in its easiest direction, though a real polycrystal needs the harder ones too.", "clean_boundary": {"method": "r²SCAN", "crystal": "fcc", "sigma": 5, "disorientation_deg": 36.87, "energy_J_m2": 1.458, "excess_volume_A": 0.35, "work_of_separation_J_m2": 4.14, "roomiest_hole_radius_A": 2.08, "roomiest_hole_radius_in_the_bulk_A": 1.9, "repeat_in_coincidence_cells": 1, "found_by": "A search of 3,467 trials on interatomic potentials, ranked by the learned PET-MAD, varied the grains' slide, the boundary's number of atoms and its repeat, at the crystal's composition. r²SCAN relaxed the lowest candidates, and this is the lowest of those that ended soundly, or the simplest that ties with it."}, "in_the_perfect_crystal": [{"defect": "F on a site", "searched": {"PET-MAD": {"starts": 5, "forms": 1}, "r²SCAN": {"forms": 1}}, "forms": [{"form": "A", "F": {"neighbours_A": {"Rh": [2.3, 2.32, 2.32]}, "next_atom_beyond_those_A": 2.74, "Voronoi_volume_A3": 13.7, "from_the_nearest_Rh_site_A": 0.54, "Bader_charge_e": -0.68}, "over_the_lowest_form_eV": {"r²SCAN": 0.0}}], "lowest_form_over_the_lowest_state_of_F_here_eV": {"r²SCAN": 0.0, "PBEsol": 0.0, "RPBE": 0.0}}, {"defect": "F in place of Rh, with one Rh vacancy", "searched": {"PET-MAD": {"starts": 24, "forms": 8, "paths": 136}, "r²SCAN": {"forms": 1, "paths": 1}}, "forms": [{"form": "A", "F": {"neighbours_A": {"Rh": [2.29, 2.3, 2.31, 2.32]}, "next_atom_beyond_those_A": 3.01, "Voronoi_volume_A3": 16.3, "from_the_nearest_Rh_site_A": 1.34, "Bader_charge_e": -0.68}, "emptiest_Rh_site_before_it_was_emptied": {"neighbours_A": {"Rh": [2.69, 2.69, 2.69, 2.69, 2.69, 2.69, 2.69, 2.69, 2.69, 2.69, 2.69, 2.69]}, "next_atom_beyond_those_A": 3.8, "Voronoi_volume_A3": 13.7}, "nearest_atom_to_that_site_now_A": 1.34, "F_to_that_A": 1.34, "over_the_lowest_form_eV": {"r²SCAN": 0.0}}], "lowest_form_over_the_lowest_state_of_F_here_eV": {"r²SCAN": 0.72, "PBEsol": 0.96, "RPBE": 0.68}, "main_hops": [{"hop": 1, "between_forms": ["A", "A"], "atoms_that_move_A": [["Rh", 2.65], ["F", 1.34]], "F_at_the_top": {"neighbours_A": {"Rh": [2.11, 2.43, 2.5, 2.51, 2.57, 2.66, 2.73, 2.77, 2.79]}, "next_atom_beyond_those_A": 2.96, "Voronoi_volume_A3": 12.9, "Bader_charge_e": -0.69}, "top_over_its_two_ends_eV": {"r²SCAN": [1.91, 1.91]}, "top_over_the_lowest_form_eV": {"r²SCAN": 1.91}}], "lowest_route_in_any_direction": {"hops_in_a_repeat": 2, "repeat_A": 2.69, "highest_hop": 1, "migration_barrier_eV": {"r²SCAN": 1.91, "PBEsol": 2.0, "RPBE": 1.81}}}, {"defect": "F as an interstitial", "searched": {"PET-MAD": {"starts": 23, "forms": 2, "paths": 8}, "r²SCAN": {"forms": 2, "paths": 1}}, "forms": [{"form": "A", "F": {"neighbours_A": {"Rh": [1.99, 1.99, 1.99, 1.99]}, "next_atom_beyond_those_A": 3.15, "Voronoi_volume_A3": 11.0, "Bader_charge_e": -0.65}, "over_the_lowest_form_eV": {"r²SCAN": 0.0}}, {"form": "B", "F": {"neighbours_A": {"Rh": [2.13, 2.14, 2.14, 2.16, 2.16, 2.17]}, "next_atom_beyond_those_A": 3.24, "Voronoi_volume_A3": 9.9, "Bader_charge_e": -0.7}, "over_the_lowest_form_eV": {"r²SCAN": 1.04}}], "lowest_form_over_the_lowest_state_of_F_here_eV": {"r²SCAN": 1.42, "PBEsol": 1.62, "RPBE": 1.52}, "main_hops": [{"hop": 1, "between_forms": ["A", "B"], "atoms_that_move_A": [["F", 1.67]], "F_at_the_top": {"neighbours_A": {"Rh": [2.13, 2.14, 2.14, 2.16, 2.16, 2.17]}, "next_atom_beyond_those_A": 3.24, "Voronoi_volume_A3": 9.9, "Bader_charge_e": -0.7}, "top": "Its higher end, as no barrier was found between the two.", "top_over_its_two_ends_eV": {"r²SCAN": [1.04, 0.0]}, "top_over_the_lowest_form_eV": {"r²SCAN": 1.04}}], "lowest_route_in_any_direction": {"hops_in_a_repeat": 2, "repeat_A": 2.69, "highest_hop": 1, "migration_barrier_eV": {"r²SCAN": 1.04, "PBEsol": 0.84, "RPBE": 0.8}}}], "at_the_boundary": [{"defect": "F on a site", "searched": {"PET-MAD": {"starts": 23, "forms": 8}, "r²SCAN": {"forms": 3}}, "forms": [{"form": "A", "F": {"height_A": 0.16, "neighbours_A": {"Rh": [2.12, 2.19, 2.38, 2.53]}, "next_atom_beyond_those_A": 2.98, "Voronoi_volume_A3": 14.9, "from_the_nearest_Rh_site_A": 0.85, "Bader_charge_e": -0.69}, "over_the_lowest_form_eV": {"r²SCAN": 0.0}}, {"form": "B", "F": {"height_A": 1.49, "neighbours_A": {"Rh": [2.2, 2.27, 2.28, 2.29]}, "next_atom_beyond_those_A": 2.96, "Voronoi_volume_A3": 15.1, "from_the_nearest_Rh_site_A": 1.3, "Bader_charge_e": -0.69}, "host_atoms_well_off_their_sites": 1, "over_the_lowest_form_eV": {"r²SCAN": 0.1}}], "lowest_form_over_the_lowest_state_of_F_here_eV": {"r²SCAN": 0.16, "PBEsol": 0.21, "RPBE": 0.06}}, {"defect": "F in place of Rh, with one Rh vacancy", "searched": {"PET-MAD": {"starts": 167, "forms": 130, "paths": 1189}, "r²SCAN": {"forms": 21, "paths": 13, "further_tops_looked_at": 18}}, "forms": [{"form": "A", "F": {"height_A": 1.04, "neighbours_A": {"Rh": [2.21, 2.3, 2.31]}, "next_atom_beyond_those_A": 2.84, "Voronoi_volume_A3": 16.8, "from_the_nearest_Rh_site_A": 1.25, "Bader_charge_e": -0.7}, "emptiest_Rh_site_before_it_was_emptied": {"height_A": 0.58, "neighbours_A": {"Rh": [2.45, 2.59, 2.59, 2.6, 2.61, 2.7, 2.7, 2.72, 2.72]}, "next_atom_beyond_those_A": 3.22, "Voronoi_volume_A3": 14.4}, "nearest_atom_to_that_site_now_A": 1.38, "F_to_that_A": 1.38, "over_the_lowest_form_eV": {"r²SCAN": 0.0}}, {"form": "B", "F": {"height_A": 1.4, "neighbours_A": {"Rh": [2.14, 2.22, 2.3]}, "next_atom_beyond_those_A": 3.0, "Voronoi_volume_A3": 17.7, "from_the_nearest_Rh_site_A": 1.22, "Bader_charge_e": -0.68}, "emptiest_Rh_site_before_it_was_emptied": {"height_A": 1.77, "neighbours_A": {"Rh": [2.45, 2.6, 2.63, 2.63, 2.64, 2.64, 2.67, 2.67, 2.72, 2.72]}, "next_atom_beyond_those_A": 3.56, "Voronoi_volume_A3": 14.3}, "nearest_atom_to_that_site_now_A": 1.51, "F_to_that_A": 1.51, "over_the_lowest_form_eV": {"r²SCAN": 0.05}}, {"form": "C", "F": {"height_A": 0.07, "neighbours_A": {"Rh": [2.06, 2.32, 2.53, 2.77]}, "next_atom_beyond_those_A": 3.16, "Voronoi_volume_A3": 18.4, "from_the_nearest_Rh_site_A": 1.28, "Bader_charge_e": -0.68}, "emptiest_Rh_site_before_it_was_emptied": {"height_A": 0.99, "neighbours_A": {"Rh": [2.7, 2.7, 2.72, 2.72, 2.72, 2.72, 2.73, 2.73, 2.73, 2.77]}, "next_atom_beyond_those_A": 3.31, "Voronoi_volume_A3": 16.0}, "nearest_atom_to_that_site_now_A": 1.67, "F_to_that_A": 1.67, "over_the_lowest_form_eV": {"r²SCAN": 0.11}}, {"form": "D", "F": {"height_A": 1.5, "neighbours_A": {"Rh": [2.19, 2.24, 2.27, 2.28]}, "next_atom_beyond_those_A": 3.01, "Voronoi_volume_A3": 14.9, "from_the_nearest_Rh_site_A": 1.34, "Bader_charge_e": -0.69}, "emptiest_Rh_site_before_it_was_emptied": {"height_A": 0.58, "neighbours_A": {"Rh": [2.45, 2.59, 2.59, 2.6, 2.61, 2.7, 2.7, 2.72, 2.72]}, "next_atom_beyond_those_A": 3.22, "Voronoi_volume_A3": 14.4}, "nearest_atom_to_that_site_now_A": 2.04, "F_to_that_A": 4.04, "host_atoms_well_off_their_sites": 1, "over_the_lowest_form_eV": {"r²SCAN": 0.34}}, {"form": "E", "F": {"height_A": 1.49, "neighbours_A": {"Rh": [2.18, 2.26, 2.26, 2.28]}, "next_atom_beyond_those_A": 2.98, "Voronoi_volume_A3": 14.9, "from_the_nearest_Rh_site_A": 1.32, "Bader_charge_e": -0.69}, "emptiest_Rh_site_before_it_was_emptied": {"height_A": 1.77, "neighbours_A": {"Rh": [2.45, 2.6, 2.63, 2.63, 2.64, 2.64, 2.67, 2.67, 2.72, 2.72]}, "next_atom_beyond_those_A": 3.56, "Voronoi_volume_A3": 14.3}, "nearest_atom_to_that_site_now_A": 2.19, "F_to_that_A": 4.81, "host_atoms_well_off_their_sites": 1, "over_the_lowest_form_eV": {"r²SCAN": 0.43}}, {"form": "F", "F": {"height_A": 0.18, "neighbours_A": {"Rh": [2.15, 2.19, 2.26, 2.39]}, "next_atom_beyond_those_A": 3.08, "Voronoi_volume_A3": 15.3, "from_the_nearest_Rh_site_A": 1.13, "Bader_charge_e": -0.7}, "emptiest_Rh_site_before_it_was_emptied": {"height_A": 0.58, "neighbours_A": {"Rh": [2.45, 2.59, 2.59, 2.6, 2.61, 2.7, 2.7, 2.72, 2.72]}, "next_atom_beyond_those_A": 3.22, "Voronoi_volume_A3": 14.4}, "nearest_atom_to_that_site_now_A": 2.3, "F_to_that_A": 2.8, "over_the_lowest_form_eV": {"r²SCAN": 0.56}}, {"form": "G", "F": {"height_A": 1.52, "neighbours_A": {"Rh": [2.18, 2.25, 2.26, 2.27]}, "next_atom_beyond_those_A": 2.96, "Voronoi_volume_A3": 14.6, "from_the_nearest_Rh_site_A": 1.24, "Bader_charge_e": -0.69}, "emptiest_Rh_site_before_it_was_emptied": {"height_A": 0.58, "neighbours_A": {"Rh": [2.45, 2.59, 2.59, 2.6, 2.61, 2.7, 2.7, 2.72, 2.72]}, "next_atom_beyond_those_A": 3.22, "Voronoi_volume_A3": 14.4}, "nearest_atom_to_that_site_now_A": 2.19, "F_to_that_A": 3.65, "host_atoms_well_off_their_sites": 1, "over_the_lowest_form_eV": {"r²SCAN": 0.68}}, {"form": "H", "F": {"height_A": 1.48, "neighbours_A": {"Rh": [2.18, 2.26, 2.27, 2.3]}, "next_atom_beyond_those_A": 2.96, "Voronoi_volume_A3": 15.0, "from_the_nearest_Rh_site_A": 1.33, "Bader_charge_e": -0.69}, "emptiest_Rh_site_before_it_was_emptied": {"height_A": 2.27, "neighbours_A": {"Rh": [2.59, 2.59, 2.67, 2.67, 2.68, 2.68, 2.69, 2.7, 2.71, 2.71, 2.73]}, "next_atom_beyond_those_A": 3.31, "Voronoi_volume_A3": 14.2}, "nearest_atom_to_that_site_now_A": 2.25, "F_to_that_A": 4.0, "host_atoms_well_off_their_sites": 1, "over_the_lowest_form_eV": {"r²SCAN": 0.72}}], "lowest_form_over_the_lowest_state_of_F_here_eV": {"r²SCAN": 1.03, "PBEsol": 1.16, "RPBE": 0.79}, "main_hops": [{"hop": 1, "between_forms": ["F", "F"], "atoms_that_move_A": [["F", 1.73]], "F_at_the_top": {"height_A": 0.3, "neighbours_A": {"Rh": [2.08, 2.13, 2.17]}, "next_atom_beyond_those_A": 2.81, "Voronoi_volume_A3": 16.6, "Bader_charge_e": -0.69}, "top_over_its_two_ends_eV": {"r²SCAN": [0.11, 0.11]}, "top_over_the_lowest_form_eV": {"r²SCAN": 0.67}}, {"hop": 2, "between_forms": ["F", "C"], "atoms_that_move_A": [["Rh", 2.76]], "Rh_at_the_top": {"height_A": 0.15, "neighbours_A": {"F": [2.12], "Rh": [2.45, 2.52, 2.57, 2.63, 2.79, 2.89]}, "next_atom_beyond_those_A": 3.22, "Voronoi_volume_A3": 16.2, "Bader_charge_e": 0.23}, "top_over_its_two_ends_eV": {"r²SCAN": [0.42, 0.88]}, "top_over_the_lowest_form_eV": {"r²SCAN": 0.98}}, {"hop": 3, "between_forms": ["one that isn't listed", "H"], "atoms_that_move_A": [["Rh", 1.7]], "Rh_at_the_top": {"height_A": 1.28, "neighbours_A": {"Rh": [2.6, 2.61, 2.74, 2.74, 2.77, 2.8, 2.83]}, "next_atom_beyond_those_A": 3.13, "Voronoi_volume_A3": 18.3, "Bader_charge_e": 0.04}, "top_over_the_lowest_form_eV": {"r²SCAN": 1.05}}, {"hop": 4, "between_forms": ["E", "G"], "atoms_that_move_A": [["Rh", 1.93], ["F", 1.73], ["Rh", 0.88], ["Rh", 0.8]], "F_at_the_top": {"height_A": 1.52, "neighbours_A": {"Rh": [2.2, 2.21, 2.3, 2.32]}, "next_atom_beyond_those_A": 3.01, "Voronoi_volume_A3": 15.3, "Bader_charge_e": -0.7}, "top_over_its_two_ends_eV": {"r²SCAN": [0.66, 0.42]}, "top_over_the_lowest_form_eV": {"r²SCAN": 1.09}}, {"hop": 5, "between_forms": ["E", "D"], "atoms_that_move_A": [["Rh", 2.22]], "Rh_at_the_top": {"height_A": 1.22, "neighbours_A": {"Rh": [2.42, 2.44, 2.46]}, "next_atom_beyond_those_A": 2.8, "Voronoi_volume_A3": 16.8, "Bader_charge_e": 0.05}, "top_over_its_two_ends_eV": {"r²SCAN": [0.69, 0.78]}, "top_over_the_lowest_form_eV": {"r²SCAN": 1.12}}, {"hop": 6, "between_forms": ["H", "D"], "atoms_that_move_A": [["Rh", 2.17]], "Rh_at_the_top": {"height_A": 1.13, "neighbours_A": {"Rh": [2.49, 2.52, 2.56, 2.56, 2.59]}, "next_atom_beyond_those_A": 2.98, "Voronoi_volume_A3": 17.5, "Bader_charge_e": 0.04}, "top_over_its_two_ends_eV": {"r²SCAN": [0.4, 0.78]}, "top_over_the_lowest_form_eV": {"r²SCAN": 1.12}}], "lowest_route_along_[001]": {"hops_in_a_repeat": 9, "repeat_A": {"[001]": 3.8, "[1-30]": 0.0}, "highest_hop": 2, "migration_barrier_eV": {"r²SCAN": 0.98, "PBEsol": 1.09, "RPBE": 0.93}}, "lowest_route_along_[1-30]": {"hops_in_a_repeat": 16, "repeat_A": {"[001]": 0.0, "[1-30]": 6.01}, "highest_hop": 6, "migration_barrier_eV": {"r²SCAN": 1.12, "PBEsol": 1.26, "RPBE": 1.14}}}, {"defect": "F as an interstitial", "searched": {"PET-MAD": {"starts": 61, "forms": 9, "paths": 77}, "r²SCAN": {"forms": 2, "paths": 7, "further_tops_looked_at": 2}}, "forms": [{"form": "A", "F": {"height_A": 1.06, "neighbours_A": {"Rh": [2.09, 2.21, 2.21]}, "next_atom_beyond_those_A": 2.52, "Voronoi_volume_A3": 12.9, "Bader_charge_e": -0.69}, "host_atoms_well_off_their_sites": 1, "over_the_lowest_form_eV": {"r²SCAN": 0.0}}, {"form": "B", "F": {"height_A": 0.52, "neighbours_A": {"Rh": [2.12, 2.19, 2.33, 2.38, 2.42, 2.47, 2.55]}, "next_atom_beyond_those_A": 2.91, "Voronoi_volume_A3": 11.3, "Bader_charge_e": -0.7}, "over_the_lowest_form_eV": {"r²SCAN": 0.53}}], "lowest_form_over_the_lowest_state_of_F_here_eV": {"r²SCAN": 0.0, "PBEsol": 0.0, "RPBE": 0.0}, "main_hops": [{"hop": 1, "between_forms": ["A", "B"], "atoms_that_move_A": [["Rh", 1.16], ["F", 0.97]], "F_at_the_top": {"height_A": 0.6, "neighbours_A": {"Rh": [2.17, 2.25, 2.31, 2.33, 2.44, 2.47, 2.52]}, "next_atom_beyond_those_A": 2.96, "Voronoi_volume_A3": 11.4, "Bader_charge_e": -0.7}, "top_over_its_two_ends_eV": {"r²SCAN": [0.59, 0.06]}, "top_over_the_lowest_form_eV": {"r²SCAN": 0.59}}, {"hop": 2, "between_forms": ["B", "A"], "atoms_that_move_A": [["F", 4.12], ["Rh", 1.27]], "F_at_the_top": {"height_A": 0.37, "neighbours_A": {"Rh": [1.96, 2.12, 2.21, 2.28]}, "next_atom_beyond_those_A": 2.81, "Voronoi_volume_A3": 12.7, "Bader_charge_e": -0.68}, "top_over_its_two_ends_eV": {"r²SCAN": [0.49, 1.02]}, "top_over_the_lowest_form_eV": {"r²SCAN": 1.02}}, {"hop": 3, "between_forms": ["B", "B"], "atoms_that_move_A": [["F", 3.8]], "F_at_the_top": {"height_A": 0.04, "neighbours_A": {"Rh": [2.06, 2.11, 2.11, 2.36, 2.36]}, "next_atom_beyond_those_A": 2.8, "Voronoi_volume_A3": 11.9, "Bader_charge_e": -0.7}, "top_over_its_two_ends_eV": {"r²SCAN": [0.98, 0.98]}, "top_over_the_lowest_form_eV": {"r²SCAN": 1.52}}], "lowest_route_along_[001]": {"hops_in_a_repeat": 1, "repeat_A": {"[001]": 3.8, "[1-30]": 0.0}, "highest_hop": 3, "migration_barrier_eV": {"r²SCAN": 1.52, "PBEsol": 1.61, "RPBE": 1.4}}, "lowest_route_along_[1-30]": {"hops_in_a_repeat": 4, "repeat_A": {"[001]": 0.0, "[1-30]": 6.01}, "highest_hop": 2, "migration_barrier_eV": {"r²SCAN": 1.02, "PBEsol": 1.05, "RPBE": 0.93}}}], "result": {"in the perfect crystal": {"carried_in_r²SCAN_by": "F as an interstitial", "activation_energy_eV": {"r²SCAN": 2.46, "PBEsol": 2.47, "RPBE": 2.32}}, "along [001]": {"carried_in_r²SCAN_by": "F as an interstitial", "activation_energy_eV": {"r²SCAN": 1.52, "PBEsol": 1.61, "RPBE": 1.4}}, "along [1-30]": {"carried_in_r²SCAN_by": "F as an interstitial", "activation_energy_eV": {"r²SCAN": 1.02, "PBEsol": 1.05, "RPBE": 0.93}}, "segregation_energy_eV_negative_if_bound": {"r²SCAN": -1.5, "PBEsol": -1.56, "RPBE": -1.32}, "easiest_top_over_the_lowest_state_in_the_perfect_crystal_eV": {"r²SCAN": -0.48, "PBEsol": -0.51, "RPBE": -0.39}, "easiest_direction_less_the_perfect_crystal_eV": {"r²SCAN": -1.44, "PBEsol": -1.42, "RPBE": -1.39}, "agreement": "The methods agree on the sign. In r²SCAN, PBEsol and RPBE the activation energy is lower along the boundary. They span 0.05 eV, or 3% of the largest.", "with_the_segregation_energy_counted": {"about": "That difference plus the segregation energy is the change in the activation energy of the flux of F, while it's dilute and in equilibrium with the perfect crystal. A strongly bound one soon fills its sites, and then gains less.", "easiest_direction_less_the_perfect_crystal_eV": {"r²SCAN": -2.94, "PBEsol": -2.98, "RPBE": -2.71}, "agreement": "The methods agree on the sign. In r²SCAN, PBEsol and RPBE that flux has a lower activation energy along the boundary. They span 0.27 eV, or 9% of the largest."}, "log10_rates": {"about": "The common logarithm of (kT/h) exp(−E/kT), per second, with that activation energy as E. The prefactor is assumed, and entropies and correlation are left out, so it may be off by a few powers of ten.", "at_100_C": {"easiest direction": {"r²SCAN": -0.9, "PBEsol": -1.3, "RPBE": 0.3, "spread": 1.6}, "perfect crystal": {"r²SCAN": -20.3, "PBEsol": -20.5, "RPBE": -18.4, "spread": 2.1}}, "at_400_C": {"easiest direction": {"r²SCAN": 5.5, "PBEsol": 5.3, "RPBE": 6.2, "spread": 0.9}, "perfect crystal": {"r²SCAN": -5.3, "PBEsol": -5.3, "RPBE": -4.2, "spread": 1.1}}}}, "structures": {"of": "F as an interstitial, at the boundary, relaxed in r²SCAN", "cell_A": [[7.6012, 6.0093, 0.0], [-7.6012, 6.0093, 0.0], [0.0, 0.0, 23.541]], "boundary_at_z_A": 11.77, "symbols": "Rh Rh Rh Rh Rh Rh Rh Rh Rh Rh Rh Rh Rh Rh Rh Rh Rh Rh Rh Rh Rh Rh Rh Rh Rh Rh Rh Rh Rh Rh Rh Rh Rh Rh Rh Rh Rh Rh Rh Rh Rh Rh Rh Rh Rh Rh Rh Rh Rh Rh Rh Rh Rh Rh Rh Rh Rh Rh Rh Rh Rh Rh Rh Rh Rh Rh Rh Rh Rh Rh Rh Rh Rh Rh Rh Rh Rh Rh Rh Rh Rh Rh Rh Rh Rh Rh Rh Rh Rh Rh Rh Rh Rh Rh Rh Rh Rh Rh Rh Rh Rh Rh Rh Rh Rh Rh Rh Rh Rh Rh Rh Rh Rh Rh Rh Rh Rh Rh Rh Rh Rh Rh Rh Rh Rh Rh Rh Rh Rh Rh Rh Rh Rh Rh Rh Rh Rh Rh Rh Rh Rh Rh Rh Rh Rh Rh Rh Rh Rh Rh Rh Rh F", "lowest_form_A": [[-1.9, 8.8, 0.58], [-3.8, 6.89, 0.99], [-1.9, 11.11, 1.77], [-1.9, 8.11, 21.77], [-3.8, 9.9, 22.55], [-1.9, 11.8, 22.96], [1.9, 2.79, 0.58], [0.0, 0.88, 0.99], [1.9, 5.11, 1.77], [1.9, 2.1, 21.77], [0.0, 3.89, 22.55], [1.9, 5.79, 22.96], [1.9, 8.8, 0.58], [0.0, 6.89, 0.99], [1.9, 11.11, 1.77], [1.9, 8.11, 21.77], [0.0, 9.9, 22.55], [1.9, 11.8, 22.96], [5.7, 8.8, 0.58], [3.8, 6.89, 0.99], [5.7, 11.11, 1.77], [5.7, 8.11, 21.77], [3.8, 9.9, 22.55], [5.7, 11.8, 22.96], [-3.8, 9.3, 2.26], [-1.9, 7.51, 2.85], [-3.8, 11.7, 3.48], [-1.9, 9.89, 4.1], [-3.8, 8.09, 4.68], [-1.9, 6.3, 5.25], [-3.8, 10.51, 5.84], [-1.9, 8.68, 6.49], [-3.8, 6.9, 7.1], [-1.91, 11.1, 7.61], [-3.8, 9.33, 8.18], [-1.9, 7.47, 8.91], [-3.8, 11.73, 9.44], [-1.84, 9.91, 9.96], [-3.81, 7.44, 11.82], [-1.77, 6.08, 11.18], [-1.8, 9.28, 12.38], [-3.81, 11.21, 12.82], [-1.88, 6.94, 13.53], [-3.8, 8.8, 14.08], [-1.9, 10.54, 14.67], [-3.8, 6.34, 15.26], [-1.9, 8.14, 15.9], [-3.8, 9.93, 16.49], [-1.91, 11.72, 17.07], [-3.8, 7.52, 17.67], [-1.9, 9.33, 18.29], [-3.8, 11.13, 18.88], [-1.9, 6.9, 19.44], [-3.8, 8.71, 20.07], [-1.9, 10.52, 20.7], [-3.8, 6.31, 21.28], [-0.0, 3.29, 2.26], [1.9, 1.5, 2.85], [-0.0, 5.69, 3.47], [1.9, 3.88, 4.1], [0.0, 2.09, 4.67], [1.9, 0.29, 5.25], [-0.01, 4.49, 5.87], [1.9, 2.67, 6.49], [-0.0, 0.88, 7.06], [1.9, 5.1, 7.61], [-0.01, 3.28, 8.26], [1.89, 1.46, 8.91], [0.03, 5.66, 9.45], [1.84, 3.9, 9.96], [-0.0, 2.07, 10.75], [1.76, 0.07, 11.18], [1.79, 3.27, 12.38], [0.0, 5.14, 12.85], [1.87, 0.93, 13.53], [-0.02, 2.72, 14.08], [1.9, 4.53, 14.67], [-0.0, 0.32, 15.28], [1.9, 2.13, 15.9], [-0.01, 3.93, 16.48], [1.9, 5.71, 17.07], [-0.0, 1.51, 17.67], [1.9, 3.32, 18.29], [-0.0, 5.11, 18.87], [1.9, 0.89, 19.44], [-0.0, 2.7, 20.07], [1.9, 4.51, 20.7], [0.0, 0.3, 21.28], [0.0, 9.3, 2.26], [1.9, 7.5, 2.84], [0.0, 11.7, 3.47], [1.9, 9.89, 4.1], [-0.0, 8.1, 4.67], [1.89, 6.31, 5.24], [0.01, 10.5, 5.87], [1.9, 8.69, 6.49], [0.0, 6.89, 7.06], [1.91, 11.11, 7.66], [-0.0, 9.28, 8.26], [1.9, 7.47, 8.89], [-0.03, 11.67, 9.45], [1.89, 9.85, 9.97], [-0.0, 8.08, 10.75], [1.9, 6.19, 11.19], [1.89, 9.24, 12.35], [-0.01, 11.16, 12.85], [1.89, 6.93, 13.55], [0.02, 8.73, 14.08], [1.91, 10.53, 14.64], [-0.0, 6.33, 15.28], [1.9, 8.14, 15.9], [0.0, 9.94, 16.48], [1.9, 11.73, 17.04], [-0.0, 7.52, 17.67], [1.9, 9.33, 18.29], [0.0, 11.12, 18.87], [1.89, 6.9, 19.44], [-0.0, 8.71, 20.07], [1.9, 10.52, 20.69], [-0.0, 6.31, 21.28], [3.8, 9.31, 2.26], [5.7, 7.51, 2.84], [3.8, 11.7, 3.48], [5.7, 9.89, 4.1], [3.8, 8.09, 4.66], [5.71, 6.31, 5.24], [3.8, 10.5, 5.88], [5.69, 8.69, 6.48], [3.8, 6.9, 7.05], [5.69, 11.11, 7.66], [3.8, 9.29, 8.28], [5.69, 7.47, 8.89], [3.8, 11.71, 9.52], [5.71, 9.85, 9.97], [3.8, 8.1, 10.78], [5.7, 6.19, 11.19], [5.71, 9.24, 12.35], [3.8, 11.1, 12.77], [5.7, 6.93, 13.55], [3.8, 8.71, 14.05], [5.69, 10.53, 14.64], [3.8, 6.32, 15.29], [5.7, 8.14, 15.9], [3.8, 9.93, 16.47], [5.69, 11.73, 17.04], [3.8, 7.52, 17.68], [5.7, 9.33, 18.29], [3.8, 11.12, 18.86], [5.7, 6.91, 19.44], [3.8, 8.71, 20.07], [5.7, 10.52, 20.69], [3.8, 6.31, 21.29], [3.8, 3.2, 10.71]], "top_of_the_easiest_route_A": [[-1.9, 8.8, 0.58], [-3.8, 6.89, 0.99], [-1.9, 11.11, 1.77], [-1.9, 8.11, 21.77], [-3.8, 9.9, 22.55], [-1.9, 11.8, 22.96], [1.9, 2.79, 0.58], [0.0, 0.88, 0.99], [1.9, 5.11, 1.77], [1.9, 2.1, 21.77], [0.0, 3.89, 22.55], [1.9, 5.79, 22.96], [1.9, 8.8, 0.58], [0.0, 6.89, 0.99], [1.9, 11.11, 1.77], [1.9, 8.11, 21.77], [0.0, 9.9, 22.55], [1.9, 11.8, 22.96], [5.7, 8.8, 0.58], [3.8, 6.89, 0.99], [5.7, 11.11, 1.77], [5.7, 8.11, 21.77], [3.8, 9.9, 22.55], [5.7, 11.8, 22.96], [-3.8, 9.33, 2.26], [-1.9, 7.53, 2.85], [-3.8, 11.74, 3.47], [-1.9, 9.94, 4.1], [-3.8, 8.15, 4.68], [-1.9, 6.37, 5.25], [-3.8, 10.57, 5.88], [-1.91, 8.78, 6.5], [-3.81, 6.99, 7.07], [-1.9, 11.21, 7.64], [-3.81, 9.42, 8.3], [-1.93, 7.61, 8.9], [-3.8, 11.9, 9.3], [-1.88, 10.03, 10.03], [-3.8, 8.21, 10.74], [-1.91, 6.32, 11.2], [-1.92, 9.12, 12.39], [-3.79, 10.83, 13.2], [-1.9, 6.78, 13.58], [-3.8, 8.51, 14.12], [-1.84, 10.38, 14.71], [-3.8, 6.18, 15.28], [-1.89, 8.01, 15.92], [-3.8, 9.84, 16.5], [-1.89, 11.64, 17.08], [-3.8, 7.44, 17.68], [-1.9, 9.26, 18.3], [-3.8, 11.06, 18.88], [-1.9, 6.85, 19.44], [-3.8, 8.66, 20.07], [-1.9, 10.49, 20.7], [-3.8, 6.28, 21.28], [0.0, 3.32, 2.26], [1.9, 1.52, 2.85], [-0.0, 5.73, 3.47], [1.9, 3.93, 4.11], [0.0, 2.15, 4.67], [1.9, 0.36, 5.25], [-0.0, 4.57, 5.87], [1.9, 2.77, 6.5], [0.01, 0.98, 7.06], [1.88, 5.2, 7.64], [-0.0, 3.41, 8.27], [1.91, 1.6, 8.9], [-0.04, 5.82, 9.46], [1.85, 4.02, 10.03], [0.04, 2.22, 10.72], [1.9, 0.3, 11.2], [1.92, 3.11, 12.39], [-0.01, 5.01, 12.71], [1.89, 0.77, 13.58], [-0.01, 2.59, 14.07], [1.84, 4.38, 14.71], [0.01, 0.21, 15.29], [1.89, 2.01, 15.92], [-0.02, 3.82, 16.48], [1.89, 5.63, 17.08], [-0.0, 1.43, 17.68], [1.9, 3.25, 18.3], [-0.01, 5.05, 18.87], [1.9, 0.84, 19.44], [-0.0, 2.66, 20.07], [1.9, 4.48, 20.7], [0.0, 0.28, 21.28], [-0.0, 9.33, 2.26], [1.9, 7.53, 2.84], [-0.0, 11.74, 3.47], [1.9, 9.94, 4.09], [-0.01, 8.16, 4.67], [1.9, 6.37, 5.24], [-0.0, 10.58, 5.87], [1.89, 8.79, 6.47], [-0.02, 7.0, 7.06], [1.9, 11.21, 7.65], [-0.01, 9.42, 8.26], [1.87, 7.64, 8.84], [0.02, 11.82, 9.47], [1.88, 10.01, 10.02], [-0.06, 8.24, 10.71], [1.73, 6.48, 11.17], [1.89, 9.09, 12.35], [-0.0, 11.02, 12.72], [1.9, 6.76, 13.6], [0.01, 8.6, 14.07], [1.9, 10.4, 14.62], [-0.01, 6.21, 15.29], [1.9, 8.04, 15.91], [0.02, 9.83, 16.49], [1.9, 11.62, 17.06], [0.0, 7.44, 17.68], [1.91, 9.25, 18.3], [0.0, 11.06, 18.87], [1.9, 6.85, 19.46], [-0.0, 8.67, 20.07], [1.9, 10.49, 20.7], [-0.0, 6.28, 21.28], [3.8, 9.34, 2.24], [5.7, 7.53, 2.84], [3.8, 11.74, 3.47], [5.7, 9.94, 4.09], [3.8, 8.16, 4.65], [5.7, 6.37, 5.24], [3.8, 10.58, 5.86], [5.7, 8.79, 6.47], [3.8, 7.01, 7.03], [5.69, 11.21, 7.65], [3.8, 9.42, 8.26], [5.72, 7.63, 8.85], [3.8, 11.81, 9.5], [5.71, 10.02, 10.02], [3.8, 8.32, 10.68], [5.83, 6.45, 11.17], [5.7, 9.1, 12.35], [3.79, 11.01, 12.7], [5.7, 6.76, 13.6], [3.8, 8.6, 14.04], [5.69, 10.4, 14.62], [3.8, 6.25, 15.34], [5.7, 8.04, 15.91], [3.8, 9.82, 16.47], [5.69, 11.62, 17.06], [3.8, 7.45, 17.7], [5.69, 9.26, 18.3], [3.8, 11.06, 18.87], [5.7, 6.85, 19.46], [3.8, 8.67, 20.08], [5.7, 10.49, 20.7], [3.8, 6.28, 21.29], [3.74, 5.59, 11.4]]}, "run_times": ["search for forms and paths on the learned potential PET-MAD, 23 runs (107 to 153 atoms): 3 to 3,896 s each on 8 vCPUs (AMD EPYC, Intel Xeon).", "search for forms and paths on the learned potential PET-MAD, 2 runs (151 to 153 atoms): 1,195 to 4,328 s each on 16 vCPUs (AMD EPYC, Intel Xeon).", "r²SCAN relaxations of forms, paths and saddles in the DFT code, 57 runs (151 to 153 atoms): 273 to 3,628 s each on 16 vCPUs (AMD EPYC, Intel Xeon).", "r²SCAN single point, with a search for lower electronic states, in the DFT code, 22 runs (107 to 152 atoms): 44 to 87 s each on one H100.", "PBEsol stresses of the perfect crystal, for its lattice, in the DFT code (1 atoms): 6 s on 16 vCPUs (AMD EPYC).", "PBEsol single point, with a search for lower electronic states, in the DFT code, 13 runs (107 to 153 atoms): 22 to 36 s each on one H100.", "RPBE stresses of the perfect crystal, for its lattice, in the DFT code (1 atoms): 5 s on 16 vCPUs (AMD EPYC).", "RPBE single point, with a search for lower electronic states, in the DFT code, 11 runs (107 to 153 atoms): 24 to 43 s each on one H100.", "PBEsol single point, with a search for lower electronic states, in the DFT code, 3 runs (151 to 152 atoms): 771 to 1,505 s each on 16 vCPUs (AMD EPYC, Intel Xeon, Intel Xeon Platinum 8488C).", "RPBE single point, with a search for lower electronic states, in the DFT code, 5 runs (151 to 152 atoms): 692 to 1,223 s each on 16 vCPUs (AMD EPYC, Intel Xeon, Intel Xeon 6975P-C).", "r²SCAN single point, with a search for lower electronic states, in the DFT code, 7 runs (108 to 153 atoms): 765 to 2,565 s each on 16 vCPUs (AMD EPYC, Intel Xeon).", "r²SCAN relaxations of forms, paths and saddles in the DFT code, 6 runs (107 to 109 atoms): 191 to 1,202 s each on 8 vCPUs (AMD EPYC, Intel Xeon)."]}